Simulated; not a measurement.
{"formula": "La2Ni3GaSi4", "space_group": "P-4m2", "property": "plasma frequency and Fermi velocity", "method": {"name": "r²SCAN", "program": "The DFT code and BoltzTraP2 26.3.1", "known_error": "In our tests on 28 metals, its plasma frequencies missed the measured ones by 13% in the median and were mostly too high, most of all in the magnets Fe and FeSn, at 1.7 and 2.6 times the measured."}, "notes": ["BoltzTraP2 interpolated the bands from 312 irreducible k-points. The sums over the Fermi surface are at 300 K, without spin–orbit coupling. The plasma frequency is Drude's, unscreened. All electrons are taken to have one mean free path λ, which isn't calculated. Correlations that make electrons heavier are left out."], "values": {"plasma_frequency_eV": 4.37, "rms_fermi_velocity_1e5_m_per_s": 5.74, "resistivity_times_mean_free_path_1e-16_ohm_m2": 15.3, "lowest_plasma_frequency_eV": 2.31, "highest_plasma_frequency_eV": 5.1, "resistivity_times_mean_free_path_along_best_axis_1e-16_ohm_m2": 11.5, "resistivity_times_mean_free_path_along_worst_axis_1e-16_ohm_m2": 45.9}, "structure": {"cell": {"a": 4.098, "c": 9.878}, "sites": [["La", "2g", 0, 0.5, 0.2579], ["Ni", "1a", 0, 0, 0], ["Ni", "2g", 0, 0.5, 0.6163], ["Ga", "1b", 0.5, 0.5, 0], ["Si", "1c", 0.5, 0.5, 0.5], ["Si", "1d", 0, 0, 0.5], ["Si", "2g", 0, 0.5, 0.8581]], "relaxed_in": "r²SCAN", "starting_structure": "a guess, made by putting other elements into a known structure and scaling its cell"}, "ground_state": {"method": "r²SCAN", "program": "dft", "energy_above_hull_meV_per_atom": 9, "magnetic_order": "none"}, "notes_on_the_results": {"notes": ["The plasma frequency is 5.10 eV in the ab plane and 2.31 along c, with a root mean square of 4.37. On their own k-mesh, these sums have 0.37 states per eV and atom at the Fermi level.", "The resistivity times λ is 11.5 × 10⁻¹⁶ Ω m² in the ab plane and 45.9 along c, with a harmonic mean of 15.3."]}, "run_times": {"this_property": ["r²SCAN single point with band energies (10 atoms, 256 k-points, bands at 56 k-points): 26 s on 4 vCPUs (AMD EPYC).", "r²SCAN single point with band energies, 4 runs (10 atoms, 256 k-points): from 14 s (bands at 312 k-points) to 25 s (bands at 320 k-points) on 16 vCPUs, summing to 78 s.", "BoltzTraP2, band interpolation and Boltzmann transport, 3 runs (10 atoms, 5 bands): from 2 s (56 irreducible k-points) to 4 s (312 irreducible k-points) on 4 vCPUs (AMD EPYC), summing to 9 s.", "Together these used 23 vCPU-minutes."]}}